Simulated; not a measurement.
{"formula": "NiGeS3", "space_group": "C2/m", "property": "Seebeck coefficient against doping and temperature", "of": {"carriers": "electrons"}, "method": {"name": "Boltzmann equation at a constant relaxation time, on HSE06's bands with spin–orbit coupling", "program": "The DFT code and BoltzTraP2 26.3.1", "known_error": "In our tests on 16 doped crystals with gaps under 1 eV in r²SCAN, it missed 66 measured coefficients by 20 μV/K in the median, and nine in ten by under 70. Our tests had bands that were fitted to HSE06's levels at fewer k-points. Our checks add no k-points between the lines that a note describes, so a value can occasionally be off by several times what they show, above all where many bands cross near an edge, as in a supercell."}, "notes": ["Each mass is that of one parabolic band with as many electrons and the same conductivity or Seebeck coefficient.", "The values without an axis are for grains of all orientations side by side. In so low a symmetry the axes are the conductivity's principal ones, which are found anew at each doping and temperature.", "While one sign of carrier conducts, the coefficient depends on how the relaxation time changes with energy, and not on its length. The second set of values has scattering in proportion to the density of states, which in doped crystals missed measurements by more, nearly always falling short, and sometimes had the wrong sign.", "The highest power factor is sought among the dopings of 10¹⁷ to 10²¹ per cm³ that give the coefficient the carriers' own sign, and leave the Fermi level within 0.5 eV of the gap.", "Doping only moves the Fermi level in the static crystal's bands, which is crude at 10²¹ per cm³. Phonon drag and polarons are left out, and whether the crystal can be so doped or so heated isn't calculated."], "caution": "The crystal's structure or ground state is in some doubt; see the notes after the results.", "values": {"net_doping_per_cm3": [1e+18, 1e+19, 1e+20, 1e+21], "seebeck_coefficient_microvolt_per_K": {"300 K": [-534, -337, -158, -74], "600 K": [-657, -459, -271, -134], "900 K": [-738, -540, -346, -176]}, "seebeck_coefficient_with_scattering_by_density_of_states_microvolt_per_K": {"300 K": [-479, -283, -103, 10], "600 K": [-568, -370, -178, -28], "900 K": [-634, -436, -241, -73]}, "seebeck_coefficient_by_axis_microvolt_per_K": {"best conducting": {"300 K": [null, null, null, -76], "600 K": [null, null, -278, -138], "900 K": [-745, -547, -352, -181]}, "second": {"300 K": [null, null, null, -54], "600 K": [null, null, null, -104], "900 K": [-706, -508, -314, -143]}, "third": {"300 K": [null, null, null, null], "600 K": [null, null, null, null], "900 K": [null, null, null, null]}}, "conductivity_over_relaxation_time_1e18_per_ohm_m_s": {"300 K": [null, null, null, 28], "600 K": [null, null, null, 25], "900 K": [null, null, 2.5, 21]}, "conductivity_over_relaxation_time_by_axis_1e18_per_ohm_m_s": {"best conducting": {"300 K": [null, null, null, 52], "600 K": [null, null, 5.6, 46], "900 K": [0.046, 0.46, 4.5, 39]}, "second": {"300 K": [null, null, null, 25], "600 K": [null, null, null, 21], "900 K": [0.024, 0.24, 2.3, 17]}, "third": {"300 K": [null, null, null, null], "600 K": [null, null, null, null], "900 K": [null, null, null, null]}}, "fermi_level_above_the_conduction_band_bottom_eV": {"300 K": [-0.1, -0.04, 0.04, 0.19], "600 K": [-0.26, -0.14, -0.01, 0.15], "900 K": [-0.46, -0.28, -0.1, 0.11]}, "conductivity_mass_in_electron_masses": {"300 K": [null, null, null, 1.0], "600 K": [null, null, null, 1.1], "900 K": [null, null, 1.1, 1.3]}, "seebeck_mass_in_electron_masses": {"300 K": [1.4, 1.4, 1.4, 2.5], "600 K": [1.8, 1.8, 1.9, 2.6], "900 K": [2.2, 2.2, 2.3, 2.6]}, "highest_power_factor_over_relaxation_time_1e10_W_per_m_K2_s": {"300 K": null, "600 K": null, "900 K": null}, "doping_at_that_power_factor_per_cm3": {"300 K": null, "600 K": null, "900 K": null}, "seebeck_coefficient_at_that_power_factor_microvolt_per_K": {"300 K": null, "600 K": null, "900 K": null}, "with_a_coefficient_of_at_least_100_microvolt_per_K": {"highest_power_factor_over_relaxation_time_1e10_W_per_m_K2_s": {"300 K": null}, "doping_at_that_power_factor_per_cm3": {"300 K": null}, "seebeck_coefficient_at_that_power_factor_microvolt_per_K": {"300 K": null}}, "gap_of_these_bands_eV": 2.5}, "structure": {"cell": {"a": 14.129, "b": 3.339, "c": 8.877, "beta": 105.19}, "sites": [["Ni", "4i", 0.1152, 0, 0.4666], ["Ge", "4i", 0.4143, 0, 0.2013], ["S", "4i", 0.1293, 0, 0.9648], ["S", "4i", 0.3234, 0, 0.3742], ["S", "4i", 0.4225, 0, 0.6997]], "relaxed_in": "r²SCAN+rVV10", "starting_structure": "a guess, made by putting other elements into another crystal's structure, and relaxing or resizing it with learned potentials"}, "ground_state": {"method": "r²SCAN+rVV10", "program": "dft", "energy_above_hull_meV_per_atom": 32, "magnetic_order": "none"}, "notes_on_the_results": {"notes": ["HSE06's levels were calculated at every k-point. A rough fit to them, from r²SCAN's bands, served only to choose the first of those k-points.", "The bands have a gap of 2.50 eV, against a gap of 1.00 eV in r²SCAN with spin–orbit coupling.", "Within 0.3 eV of their bottom, the conduction bands have minima at a point near k = (0, 0.22, 0.5) (2 valleys), at the zone-boundary point k = (0, 0, 0.5) (one valley, 0.18 eV higher), at a point near k = (0.01, 0.36, 0) (2 valleys, 0.19 eV higher) and at a point near k = (0.58, 0.25, −0.58) (4 valleys, 0.23 eV higher). Here k is in the reciprocal axes of the conventional cell. Valleys with a barrier of under 15 meV between them count as one. Where two bands cross, the interpolation can make the crossing look like a valley.", "The sums count the calculated bands' states within 1.2 eV of the band edges, with BoltzTraP2's limit on the Fermi function's argument (fd._FD_XMAX) set to 60. For the second set, our script finds the mean squared velocity at each energy in bins of 0.005 meV, on up to eight randomly shifted k-meshes.", "BoltzTraP2 interpolated the bands from 3,596 k-points that symmetry leaves distinct, and misses further points near the edges by about 1 meV. The crystal's lattice planes lie up to 8.6 Å apart, so each k-point near a band edge was put on a line of 16 across the zone, at right angles to those planes. As a check, the sums were repeated with lines of half as many, and with a Fourier series that is smoother from one line to the next, each time with other random shifts. That changes the given tables of Seebeck coefficients and conductivities by 5% or less, with a coefficient's size taken as at least 86 μV/K and at most 500. Any that it changes by over 5%, or doesn't give, is null, as is an axis's coefficient wherever its conductivity is. So is any mass or power factor that rests on one, or itself changes by over 10%, or whose best doping isn't settled.", "The remaining notes are on the crystal's structure and ground state.", "At its size, the gap in r²SCAN+rVV10 is typically 20 to 40% too narrow, by our tests, and can be under half the real one."]}, "run_times": {"this_property": ["r²SCAN single point, 2 runs (10 atoms): 9 s (60 k-points) and 20 s (240 k-points) on 4 vCPUs (AMD EPYC).", "r²SCAN single point with band energies (10 atoms, 60 k-points, bands at 104 k-points): 8 s on 16 vCPUs (AMD EPYC).", "r²SCAN single point with band energies, 2 runs (10 atoms, 60 k-points): 12 s (bands at 27 k-points) and 16 s (bands at 41 k-points) on 4 vCPUs (AMD EPYC).", "r²SCAN+SOC single point with band energies, 7 runs (10 atoms, 60 k-points): from 12 s (bands at 69 k-points) to 73 s (bands at 106 k-points) on 16 vCPUs, summing to 2.9 min.", "Gaussian-process model of a hybrid's correction to the bands, 5 runs: 1 to 2 s each on 4 vCPUs (AMD EPYC), summing to 8 s.", "HSE06+SOC single point with band energies, 4 runs (10 atoms, 25 k-points, light settings): from 47 s to 2.2 min (both of those: bands at 12 k-points) on 16 vCPUs, summing to 5.0 min.", "HSE06+SOC single point with band energies, 26 runs (10 atoms, 25 k-points, light settings): from 2.1 min (bands at 11 k-points) to 54 min (bands at 155 k-points) on 16 vCPUs (Intel Xeon), summing to 8.8 h.", "BoltzTraP2, band interpolation and Boltzmann transport, 3 runs (10 atoms, 11 bands): from 40 s (1,804 irreducible k-points) to 1.9 min (3,596 irreducible k-points) on 4 vCPUs, summing to 4.0 min.", "BoltzTraP2, band interpolation and search for valleys (10 atoms, 11 bands, 331 irreducible k-points): 5 s on 4 vCPUs (Intel Xeon).", "Together these used 144 vCPU-hours."]}}